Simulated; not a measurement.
{"material": "I4/mcm CoSn₂(101) on F-43m InAs(110)", "family": "metals on semiconductors and insulators", "design": {"substrate": "InAs", "film": "CoSn2", "fit": 1}, "method": "One abrupt interface between two stoichiometric slabs in vacuum, at 0 K, with the film strained to the substrate. Indices are on the axes of each space group's standard setting. Each crystal was relaxed beforehand in r²SCAN+rVV10 in VASP. The learned potential PET-MAD ranked its faces and endings, and with D3 chose the arrangement, and but for magnetic metals and some other magnets set the film's thinning and inner displacements and each slab's far face, which DFT holds as they are. r²SCAN+rVV10 in our DFT code (PAW, 480 eV, dipole correction) relaxed up to 6 Å on each side of the interface, and the same atoms of each slab alone, for up to three pairs of endings. The values are those of the pair with the highest work of separation less the cost of its two cuts, which is the potential's less what the bare slabs gain in DFT. Band edges are those of the unstrained bulk crystals in HSE06, plus any spin–orbit shift from r²SCAN in VASP, lined up by the atoms' potentials in each slab's middle, and followed to the interface along any field there.", "check_against_measurements": {"summary": "The barriers were compared with published measurements on 249 pairs, whatever face was measured and with a pair's two barriers related by its measured gap, and were 0.45 eV off for electrons and 0.53 for holes (root mean square), with the largest misses on wide gaps. Their differences between two substrates under one metal beat predicting none, though for electrons only narrowly without the gaps of over 5 eV, but those between two metals on one substrate didn't: they were 0.44 eV off against 0.38, though 70% of those measured at 0.2 eV or more had the right sign. The works were compared with those of 62 pairs, mostly from liquid drops on ceramics or glass and then raised by 28% (the median by which the solid metals' calculated surface energies exceed their liquids' measured surface tensions), and were 0.76 J/m² too high on average, most of all on nitrides, SiC and diamond, and their differences were worse than predicting none (1.04 against 0.54 J/m²). The dipole is unchecked. Where two metals' barriers were calculated to differ by 0.65 eV or more, the measured difference was typically a third of that, so a ranking of metals is the calculation's, and may not hold in real contacts. The 25 electron barriers that were calculated at 0.6 eV or less, with 1.5 eV or more for holes, were 0.5 eV too low on average. About a fifth of the library was added after this comparison: most of its magnets, ordered alloys and semimetals, every crystal of over 24 atoms, and those with Pr, Nd or a noble gas. Eleven electron barriers with those metals, seven of them Cr's, were then 0.77 eV off, or 0.43 without Cr on BN, which was 2.2 eV too low. Three more were stopped unfinished.", "properties": {"electron barrier": {"bar": "missed, with an error in a change of substrate of 0.63 eV, against a bar of 0.40 and 1.31 for predicting no change", "least_change_taken_as_resolved": "0.65 eV"}, "hole barrier": {"bar": "missed, with an error in a change of substrate of 0.80 eV, against a bar of 0.40 and 1.71 for predicting no change", "least_change_taken_as_resolved": "0.8 eV"}}, "failed": {"a barrier's change between two metals on one substrate": "an error of 0.44 eV, against a bar of 0.40 and 0.38 for predicting no change", "work of separation": "an error in a change of 1.04 J/m², against a bar of 0.45 and 0.54 for predicting no change"}}, "known_limit": "Against measurements of liquid metals on crystals with a gap, this method's works of separation did worse than predicting no change. They are those of ideal, clean faces, and can be many times the measured ones, above all on diamond, SiC and nitrides. Our DFT code often warns that a k-mesh, which is shifted off Γ, lacks the crystal's symmetry. For 107 bulk crystals with that warning, the HSE06 gaps were within 0.1 eV of VASP's. Its effect on the slabs is untested.", "warnings": ["Nothing tests how far the two crystals would react in time, or whether this interface could be grown. Other faces, endings or oxygen contents can give very different values."], "caution": "Some of these results are doubtful; see the notes after them.", "substrate": {"formula": "InAs", "space_group": "F-43m", "lattice_lengths_A": [6.088, 6.088, 6.088], "face": "(110)", "cells_in_the_ending": 1, "outer_planes_before_relaxing": "InAs, InAs at 2.2 Å", "on_the_relaxed_bare_face": "each element's outermost atom lies at a depth of 0.0 Å for As and 0.7 Å for In", "hse06_gap_eV": 0.29, "r2scan_rvv10_gap_without_spin_orbit_coupling_eV": 0.12, "spin_orbit_coupling_included": true, "bare_ionisation_energy_eV": 5.13, "bare_electron_affinity_eV": 4.84}, "film": {"formula": "CoSn2", "space_group": "I4/mcm", "lattice_lengths_A": [6.29, 6.29, 5.416], "face": "(101)", "cells_in_the_ending": 1, "outer_planes_before_relaxing": "Sn, Co at 0.3 Å, Sn at 0.7 Å, Sn at 2.1 Å", "on_the_relaxed_bare_face": "each element's outermost atom lies at a depth of 0.0 Å for Sn and 0.5 Å for Co", "note": "The lattice lengths are the unstrained crystal's, and the bare levels the strained film's.", "bare_work_function_eV": 4.46}, "fit": "2 cells of CoSn₂(101) on 2 of InAs(110), with [010] along [001], in 52.4 Å² and 80 atoms; the film is strained by +3.7% and −3.2% in the plane and −0.5% along its normal", "values": {"electron_barrier_eV": -0.45, "hole_barrier_eV": 0.74, "work_of_separation_J_per_m2": 0.85, "shortest_distance_across_A": 2.37, "interface_dipole_eV": 0.07}, "standard_errors": {"electron_barrier_eV": 0.45, "hole_barrier_eV": 0.45, "interface_dipole_eV": 0.45}, "definitions": {"electron_barrier_eV": "The substrate's conduction edge less the Fermi level.", "hole_barrier_eV": "The Fermi level less the substrate's valence edge.", "work_of_separation_J_per_m2": "The energy to part the interface into two relaxed slabs, with the film still strained.", "shortest_distance_across_A": "The shortest distance between an atom of the substrate and one of the film.", "interface_dipole_eV": "How far joining raises the film's levels against the substrate's, from where a common vacuum level puts them.", "standard_errors": "Rough allowances for tied endings, a field in a slab, charge in r²SCAN's bands or a semimetal's gap on the k-mesh. They aren't statistical, and leave out the method's own error."}, "search": ["the learned potential PET-MAD, with D3's dispersion, relaxed 32 placings, and has a work of separation of 0.94 J/m² for this one", "InAs ends, before relaxing and in one cell of its face, in InAs, InAs at 2.2 Å", "CoSn₂ ends, before relaxing and in one cell of its face, in Sn, Co at 0.3 Å, Sn at 0.7 Å, Sn at 2.1 Å"], "other_endings": [], "bonding": "shortest distance across 2.37 Å (Co–As, the film's atom first); contacts within 1.17 times their covalent radii and 0.7 Å of both atoms' shortest: Co–As 1.9 per nm² at 2.37 Å, Co–In 1.9 per nm² at 2.48 Å, Sn–As 3.8 per nm² at 2.64–2.76 Å, Sn–In 1.9 per nm² at 2.87 Å", "structure": {"cell_A": [[0.0, 6.088, 0.0], [-8.609, 0.0, 0.0], [0.0, 0.0, 48.0]], "symbols": "In As In As In As In As In As In As In As In As In As In As In As In As In As In As In As In As In As In As In As In As In As In As Sn Co Sn Sn Co Sn Sn Co Sn Sn Co Sn Sn Co Sn Sn Co Sn Sn Co Sn Sn Co Sn Sn Co Sn Sn Co Sn Sn Co Sn Sn Co Sn", "substrate_atoms": 44, "positions_from_the_learned_potential_A": [[-4.3, 0.43, 7.41], [-2.15, 1.72, 6.68], [-2.14, 3.03, 8.99], [-4.3, 4.55, 9.11], [-4.3, 0.02, 11.26], [-2.15, 1.55, 11.2], [-2.15, 3.04, 13.38], [-4.3, 4.57, 13.38], [-0.0, 6.09, 15.53], [-2.15, 1.52, 15.53], [-2.15, 3.04, 17.68], [-0.0, 4.57, 17.68], [-4.3, 0.0, 19.84], [-2.15, 1.52, 19.84], [-2.15, 3.04, 21.99], [-4.3, 4.57, 21.99], [-4.36, 0.05, 24.05], [-2.16, 1.47, 24.09], [-2.21, 3.05, 26.15], [-4.34, 4.57, 26.14], [-4.15, 0.07, 28.17], [-1.93, 1.59, 28.31], [-8.61, 0.43, 7.41], [-6.45, 1.72, 6.68], [-6.45, 3.03, 8.99], [-8.6, 4.55, 9.11], [-8.61, 0.02, 11.26], [-6.45, 1.55, 11.2], [-6.46, 3.04, 13.38], [0.0, 4.57, 13.38], [-4.3, 6.09, 15.53], [-6.46, 1.52, 15.53], [-6.46, 3.04, 17.68], [-4.3, 4.57, 17.68], [0.0, 0.0, 19.84], [-6.46, 1.52, 19.84], [-6.46, 3.04, 21.99], [0.0, 4.57, 21.99], [-8.58, 0.02, 24.13], [-6.47, 1.58, 24.23], [-6.45, 3.03, 26.46], [-0.0, 4.49, 26.26], [-0.6, 5.35, 28.61], [-5.81, 1.97, 28.83], [-3.48, 3.95, 41.32], [-1.48, 5.66, 40.74], [-3.92, 0.83, 40.8], [-5.69, 4.77, 39.33], [-8.21, 5.73, 38.85], [-2.18, 4.68, 38.55], [-3.83, 0.64, 37.26], [-6.37, 5.72, 36.87], [-4.65, 3.7, 36.57], [-1.99, 4.7, 35.2], [-4.54, 5.71, 34.86], [-7.09, 4.68, 34.53], [-4.44, 3.72, 33.2], [-2.71, 5.74, 32.85], [-5.24, 0.63, 32.41], [-6.95, 4.61, 31.07], [-0.78, 5.66, 31.07], [-3.29, 4.64, 30.47], [-7.78, 0.9, 41.32], [-5.79, 2.62, 40.74], [-8.23, 3.88, 40.8], [-1.38, 1.73, 39.33], [-3.9, 2.68, 38.85], [-6.48, 1.64, 38.55], [-8.13, 3.68, 37.26], [-2.07, 2.68, 36.87], [-0.35, 0.65, 36.57], [-6.27, 1.64, 35.19], [-0.25, 2.66, 34.88], [-2.82, 1.66, 34.53], [-0.16, 0.61, 33.31], [-7.04, 2.65, 32.87], [-0.96, 3.59, 32.48], [-2.64, 1.66, 30.96], [-5.15, 2.77, 30.96], [-7.78, 1.55, 30.53]], "relaxed_positions_A": [[-4.3, 0.43, 7.41], [-2.15, 1.72, 6.68], [-2.14, 3.03, 8.99], [-4.3, 4.55, 9.11], [-4.3, 0.02, 11.26], [-2.15, 1.55, 11.2], [-2.15, 3.04, 13.38], [-4.3, 4.57, 13.38], [0.0, 6.09, 15.53], [-2.15, 1.52, 15.53], [-2.15, 3.04, 17.68], [0.0, 4.57, 17.68], [-4.3, 0.0, 19.84], [-2.15, 1.52, 19.84], [-2.15, 3.04, 21.99], [-4.3, 4.57, 21.99], [-4.36, 0.04, 24.08], [-2.17, 1.48, 24.09], [-2.22, 3.06, 26.17], [-4.37, 4.56, 26.16], [-4.2, 0.04, 28.22], [-2.0, 1.57, 28.3], [-8.61, 0.43, 7.41], [-6.45, 1.72, 6.68], [-6.45, 3.03, 8.99], [-8.6, 4.55, 9.11], [-8.61, 0.02, 11.26], [-6.45, 1.55, 11.2], [-6.46, 3.04, 13.38], [0.0, 4.57, 13.38], [-4.3, 6.09, 15.53], [-6.46, 1.52, 15.53], [-6.46, 3.04, 17.68], [-4.3, 4.57, 17.68], [0.0, 0.0, 19.84], [-6.46, 1.52, 19.84], [-6.46, 3.04, 21.99], [0.0, 4.57, 21.99], [-8.59, 0.01, 24.14], [-6.48, 1.57, 24.21], [-6.48, 3.01, 26.46], [-0.01, 4.51, 26.26], [-0.65, 5.37, 28.63], [-5.84, 2.0, 28.85], [-3.46, 3.95, 41.4], [-1.47, 5.67, 40.82], [-3.91, 0.84, 40.87], [-5.68, 4.78, 39.4], [-8.19, 5.73, 38.93], [-2.17, 4.69, 38.63], [-3.81, 0.64, 37.33], [-6.36, 5.72, 36.94], [-4.64, 3.7, 36.64], [-1.98, 4.69, 35.25], [-4.52, 5.72, 34.92], [-7.07, 4.67, 34.57], [-4.42, 3.74, 33.23], [-2.71, 5.76, 32.87], [-5.21, 0.66, 32.45], [-6.92, 4.59, 31.12], [-0.75, 5.66, 31.08], [-3.26, 4.65, 30.49], [-7.77, 0.91, 41.4], [-5.78, 2.62, 40.82], [-8.22, 3.88, 40.87], [-1.37, 1.73, 39.4], [-3.89, 2.69, 38.93], [-6.47, 1.64, 38.63], [-8.12, 3.69, 37.33], [-2.06, 2.68, 36.94], [-0.34, 0.66, 36.64], [-6.26, 1.63, 35.23], [-0.22, 2.68, 34.93], [-2.81, 1.66, 34.57], [-0.16, 0.61, 33.35], [-7.01, 2.63, 32.9], [-0.94, 3.61, 32.52], [-2.6, 1.65, 30.99], [-5.09, 2.78, 30.97], [-7.75, 1.51, 30.62]], "largest_force_eV_per_A": 0.013}, "notes_on_the_results": {"warnings": ["r²SCAN all but closes InAs's gap, so its edges are less sure.", "The Fermi level has reached r²SCAN's own conduction band, whose carriers hold it back, so the barriers are less sure. The edges are read just behind the relaxed atoms.", "A negative barrier's size isn't reliable, since the edges were corrected after the charge had settled, and the k-mesh misses the band's extremum. It means that there is little or no barrier, and that the other is about the gap."]}, "run_times": ["structure search with the learned potential PET-MAD and D3 (80 atoms): 164 s on 16 vCPUs (AMD EPYC).", "r²SCAN+rVV10 potentials and edges of a bulk crystal in our DFT code (2 atoms): 4 s on 16 vCPUs (AMD EPYC).", "HSE06 band edges of a bulk crystal in our DFT code (2 atoms): 6 s on 16 vCPUs (AMD EPYC).", "r²SCAN+rVV10 relaxation of a slab in our DFT code, 3 runs (36 to 80 atoms): 39 to 212 s each on 16 vCPUs (AMD EPYC, Intel Xeon).", "r²SCAN+rVV10 single point of a slab in our DFT code, 3 runs (36 to 80 atoms): 29 to 228 s each on 16 vCPUs (AMD EPYC)."]}